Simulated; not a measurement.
{"material": "C2/c Lu₂SiO₅(10-1) on P6₃cm GdInO₃(10-10)", "family": "junctions of semiconductors and insulators", "design": {"substrate": "GdInO3", "film": "Lu2SiO5", "fit": 1}, "method": "One abrupt interface between two stoichiometric slabs in vacuum, at 0 K, with the film strained to the substrate. Indices are on the axes of each space group's standard setting. Each crystal was relaxed beforehand in r²SCAN+rVV10 in VASP. The learned potential PET-MAD ranked its faces and endings, and with D3 chose the arrangement, and but for magnetic metals and some other magnets set the film's thinning and inner displacements and each slab's far face, which DFT holds as they are. r²SCAN+rVV10 in our DFT code (PAW, 480 eV, dipole correction) relaxed up to 6 Å on each side of the interface, and the same atoms of each slab alone, for up to three pairs of endings. The values are those of the pair with the highest work of separation less the cost of its two cuts, which is the potential's less what the bare slabs gain in DFT. Band edges are those of the unstrained bulk crystals in HSE06, plus any spin–orbit shift from r²SCAN in VASP, lined up by the atoms' potentials in each slab's middle, and followed to the interface along any field there.", "check_against_measurements": {"summary": "The valence offsets were compared with published measurements on 103 pairs, whatever face was measured, and the conduction offsets on 40, many of them derived from measured gaps. They were 0.91 and 0.93 eV off (root mean square). Half of the valence offsets were within 0.38 eV, but 19 missed by over 1 eV, and the worst by 3.9 eV. Sorted afterwards, those with a face that is said to be made neutral by a partly filled plane, or with a warning of a field, did no better than predicting no change, and those with a gap of over 6 eV were about 1.2 eV off. The work and the dipole are unchecked. About a fifth of the library was added after this comparison: most of its magnets, ordered alloys and semimetals, every crystal of over 24 atoms, and those with Pr, Nd or a noble gas.", "properties": {"valence offset": {"bar": "missed, with a mean error in a change of 0.92 eV, against a bar of 0.35 and 1.76 for predicting no change", "least_change_taken_as_resolved": "0.95 eV"}, "conduction offset": {"bar": "missed, with a mean error in a change of 0.70 eV, against a bar of 0.35 and 1.42 for predicting no change", "least_change_taken_as_resolved": "0.95 eV"}}}, "known_limit": "Where our DFT code holds a lanthanide's 4f shell in the core, it uses pslibrary's PAW files with an added f projector. That projector was set by agreement with VASP, so a repeat in VASP isn't wholly independent.", "warnings": ["The 4f electrons of Gd and Lu are held in the core, as for a trivalent atom, by pslibrary's PAW files with an added f projector that was set by agreement with VASP.", "Only those faces of GdInO₃ that have small cells were tried, so it may have one of lower energy.", "Only those faces of Lu₂SiO₅ that have small cells were tried, so it may have one of lower energy.", "Nothing tests how far the two crystals would react in time, or whether this interface could be grown. Other faces, endings or oxygen contents can give very different values."], "substrate": {"formula": "GdInO3", "space_group": "P6_3cm", "lattice_lengths_A": [6.323, 6.323, 12.297], "face": "(10-10)", "cells_in_the_ending": 1, "outer_planes_before_relaxing": "Gd₂In₂O₄, O₂ at 0.3 Å, Gd₂In₂O₄ at 1.9 Å, O₂ at 2.1 Å", "on_the_relaxed_bare_face": "each element's outermost atom lies at a depth of 0.0 Å for O, 0.2 Å for In and 0.3 Å for Gd", "hse06_gap_eV": 3.54, "r2scan_rvv10_gap_without_spin_orbit_coupling_eV": 2.57, "spin_orbit_coupling_included": true, "bare_ionisation_energy_eV": 6.37, "bare_electron_affinity_eV": 2.83}, "film": {"formula": "Lu2SiO5", "space_group": "C2/c", "lattice_lengths_A": [14.141, 6.564, 10.09], "face": "(10-1)", "cells_in_the_ending": 1, "outer_planes_before_relaxing": "O₄, Lu₂ at 0.4 Å, Si₂O₂ at 1.0 Å, Lu₂O₂ at 1.7 Å", "on_the_relaxed_bare_face": "each element's outermost atom lies at a depth of 0.0 Å for O, 0.6 Å for Lu and 0.8 Å for Si", "note": "The lattice lengths are the unstrained crystal's, and the bare levels the strained film's.", "hse06_gap_eV": 6.52, "r2scan_rvv10_gap_without_spin_orbit_coupling_eV": 5.37, "spin_orbit_coupling_included": true, "bare_ionisation_energy_eV": 8.38, "bare_electron_affinity_eV": 1.86}, "fit": "1 cell of Lu₂SiO₅(10-1) on 1 of GdInO₃(10-10), with [010] along [1-210], in 77.8 Å² and 248 atoms; the film is strained by +0.4% and −3.7% in the plane and +0.9% along its normal", "values": {"valence_offset_eV": -0.53, "conduction_offset_eV": 2.44, "work_of_separation_J_per_m2": 2.4, "shortest_distance_across_A": 2.13, "interface_dipole_eV": 1.47, "alignment": "straddling (type I), with the lower conduction edge in GdInO₃ and the higher valence edge in GdInO₃"}, "standard_errors": {"work_of_separation_J_per_m2": 0.02, "valence_offset_eV": 0.02, "conduction_offset_eV": 0.02, "interface_dipole_eV": 0.02, "shortest_distance_across_A": 0.01}, "definitions": {"valence_offset_eV": "The film's valence edge less the substrate's.", "conduction_offset_eV": "The film's conduction edge less the substrate's.", "work_of_separation_J_per_m2": "The energy to part the interface into two relaxed slabs, with the film still strained.", "shortest_distance_across_A": "The shortest distance between an atom of the substrate and one of the film.", "interface_dipole_eV": "How far joining raises the film's levels against the substrate's, from where a common vacuum level puts them.", "standard_errors": "Rough allowances for tied endings, a field in a slab, charge in r²SCAN's bands or a semimetal's gap on the k-mesh. They aren't statistical, and leave out the method's own error."}, "search": ["the learned potential PET-MAD, with D3's dispersion, relaxed 48 placings of 3 pairs of endings, and has a work of separation of 2.37 J/m² for this one", "GdInO₃ ends, before relaxing and in one cell of its face, in Gd₂In₂O₄, O₂ at 0.3 Å, Gd₂In₂O₄ at 1.9 Å, O₂ at 2.1 Å", "Lu₂SiO₅ ends, before relaxing and in one cell of its face, in O₄, Lu₂ at 0.4 Å, Si₂O₂ at 1.0 Å, Lu₂O₂ at 1.7 Å", "the potential has no spin, and was given Y in place of Gd"], "other_endings": ["in the same DFT with GdInO₃ ending in Gd₂In₂O₄, O₂ at 0.3 Å, Gd₂In₂O₆ at 2.0 Å, which ranks 0.02 J/m² behind: valence offset −0.55 eV, conduction offset +2.42 eV, dipole +1.43 eV and work of separation 2.38 J/m², with a bare ionisation energy of 6.39 eV for GdInO₃ and O–In nearest across (its joined cell's furthest atom, of O, moved 0.42 Å)", "in the same DFT with GdInO₃ ending in Gd₂In₂O₆, Gd₂In₂O₄ at 1.8 Å, O₂ at 2.0 Å, which ranks 0.03 J/m² behind: valence offset −0.58 eV, conduction offset +2.39 eV, dipole +1.43 eV and work of separation 2.37 J/m², with a bare ionisation energy of 6.37 eV for GdInO₃ and O–In nearest across (its joined cell's furthest atom, of O, moved 0.42 Å)", "another pair of endings ties with the first, in this ranking or in the potential's alone, so its values could have come first"], "bonding": "shortest distance across 2.13 Å (Lu–O, the film's atom first); contacts within 1.17 times their covalent radii and 0.7 Å of both atoms' shortest: Lu–O 7.7 per nm² at 2.13–2.87 Å, O–In 2.6 per nm² at 2.14 Å, O–Gd 5.1 per nm² at 2.32–2.41 Å", "structure": {"cell_A": [[6.323, 0.0, 0.0], [0.0, 12.297, 0.0], [0.0, 0.0, 53.76]], "symbols": "Gd Gd In In O O O O O O O O Gd Gd O O In In O O O O In In Gd Gd O O O O Gd Gd In In O O O O O O O O Gd Gd O O In In O O O O In In Gd Gd O O O O Gd Gd In In O O O O O O O O Gd Gd O O In In O O O O In In Gd Gd O O O O Gd Gd In In O O O O O O O O Gd Gd O O In In O O O O In In Gd Gd O O O O O O O O Lu Lu O O Si Si Lu Lu O O O O O O O O Lu Lu Si Si O O Lu Lu O O O O O O O O Lu Lu O O Si Si Lu Lu O O O O O O O O Lu Lu Si Si O O Lu Lu O O O O O O O O Lu Lu O O Si Si Lu Lu O O O O O O O O Lu Lu Si Si O O Lu Lu O O O O O O O O Lu Lu O O Si Si Lu Lu O O O O O O O O Lu Lu Si Si O O Lu Lu O O O O", "substrate_atoms": 120, "positions_from_the_learned_potential_A": [[6.29, 0.13, 6.87], [0.04, 6.28, 6.87], [4.5, 9.04, 6.77], [1.83, 2.89, 6.77], [0.22, 8.54, 6.62], [6.11, 2.39, 6.62], [4.56, 11.05, 6.61], [1.76, 4.9, 6.61], [4.18, 7.03, 6.76], [2.15, 0.88, 6.76], [0.98, 11.14, 8.31], [5.35, 4.99, 8.31], [3.15, 11.88, 8.38], [3.17, 5.74, 8.38], [3.19, 9.4, 8.46], [3.13, 3.25, 8.46], [1.13, 9.02, 8.41], [5.19, 2.87, 8.41], [1.17, 6.9, 8.66], [5.15, 0.75, 8.65], [2.02, 0.76, 10.1], [4.3, 6.91, 10.1], [2.09, 2.85, 10.26], [4.24, 9.0, 10.26], [6.32, 5.7, 10.3], [6.32, 11.85, 10.3], [6.3, 3.18, 10.22], [0.02, 9.33, 10.22], [2.18, 4.95, 10.41], [4.14, 11.1, 10.41], [3.16, 0.02, 12.06], [3.16, 6.17, 12.06], [1.05, 8.99, 12.06], [5.27, 2.84, 12.06], [3.16, 8.61, 12.06], [3.16, 2.46, 12.06], [1.23, 11.08, 12.06], [5.09, 4.93, 12.06], [0.87, 6.91, 12.06], [5.45, 0.76, 12.06], [4.13, 11.08, 13.73], [2.2, 4.93, 13.73], [6.32, 11.86, 13.88], [6.32, 5.71, 13.88], [6.32, 9.32, 13.88], [6.32, 3.18, 13.88], [4.22, 8.99, 13.88], [2.11, 2.84, 13.88], [4.31, 6.91, 14.04], [2.02, 0.76, 14.04], [5.18, 0.76, 15.55], [1.15, 6.91, 15.55], [5.27, 2.84, 15.71], [1.05, 8.99, 15.71], [3.16, 5.71, 15.71], [3.16, 11.86, 15.71], [3.16, 3.18, 15.71], [3.16, 9.32, 15.71], [5.36, 4.93, 15.86], [0.97, 11.08, 15.86], [6.32, 0.02, 17.53], [6.32, 6.17, 17.53], [4.21, 8.99, 17.53], [2.11, 2.84, 17.53], [6.32, 8.61, 17.53], [6.32, 2.46, 17.53], [4.39, 11.08, 17.53], [1.93, 4.93, 17.53], [4.03, 6.91, 17.53], [2.29, 0.76, 17.53], [0.97, 11.08, 19.2], [5.36, 4.93, 19.2], [3.16, 11.86, 19.36], [3.16, 5.71, 19.36], [3.16, 9.32, 19.36], [3.16, 3.18, 19.36], [1.05, 8.99, 19.36], [5.27, 2.84, 19.36], [1.15, 6.91, 19.52], [5.18, 0.76, 19.52], [2.02, 0.76, 21.02], [4.31, 6.91, 21.02], [2.11, 2.84, 21.18], [4.22, 8.99, 21.18], [0.0, 5.71, 21.18], [0.0, 11.86, 21.18], [0.0, 3.18, 21.18], [0.0, 9.32, 21.18], [2.2, 4.93, 21.34], [4.13, 11.08, 21.34], [3.15, 0.02, 22.96], [3.17, 6.17, 22.96], [1.08, 8.98, 22.94], [5.24, 2.83, 22.94], [3.17, 8.6, 23.03], [3.15, 2.45, 23.03], [1.24, 11.09, 22.97], [5.09, 4.94, 22.97], [0.9, 6.89, 22.97], [5.42, 0.74, 22.97], [4.11, 11.05, 24.63], [2.22, 4.9, 24.63], [6.29, 11.83, 24.71], [0.04, 5.68, 24.71], [6.25, 9.3, 24.69], [0.07, 3.15, 24.69], [4.16, 8.97, 24.93], [2.17, 2.82, 24.94], [4.3, 6.89, 24.99], [2.02, 0.74, 24.99], [5.14, 0.72, 26.4], [1.19, 6.87, 26.4], [5.29, 2.8, 26.42], [1.03, 8.95, 26.42], [3.17, 5.68, 26.52], [3.15, 11.82, 26.52], [3.3, 3.26, 26.73], [3.02, 9.41, 26.72], [5.46, 4.94, 26.65], [0.87, 11.08, 26.65], [3.2, 5.55, 47.06], [3.16, 11.7, 47.07], [1.93, 3.05, 47.15], [4.43, 9.2, 47.13], [3.25, 7.58, 46.42], [3.1, 1.43, 46.42], [5.12, 2.01, 46.25], [1.23, 8.15, 46.25], [2.29, 4.42, 46.36], [4.05, 10.57, 46.35], [0.94, 10.16, 45.55], [5.38, 4.02, 45.55], [3.23, 3.83, 45.13], [3.09, 9.98, 45.13], [5.36, 11.23, 45.6], [0.97, 5.07, 45.63], [1.33, 0.06, 44.92], [5.01, 6.21, 44.9], [2.79, 7.21, 44.24], [3.54, 1.07, 44.24], [5.67, 0.9, 44.48], [0.67, 7.04, 44.49], [4.13, 6.57, 43.59], [2.21, 0.42, 43.6], [0.84, 9.17, 43.67], [5.48, 3.02, 43.67], [3.21, 3.22, 43.08], [3.12, 9.37, 43.08], [4.77, 7.88, 42.9], [1.55, 1.73, 42.92], [3.89, 5.34, 42.61], [2.43, 11.49, 42.61], [5.67, 0.48, 42.16], [0.66, 6.63, 42.16], [4.72, 10.28, 41.82], [1.6, 4.13, 41.82], [6.29, 2.62, 41.66], [0.04, 8.78, 41.66], [2.23, 9.09, 41.19], [4.1, 2.94, 41.19], [5.34, 11.6, 41.11], [0.98, 5.45, 41.11], [3.91, 5.06, 40.44], [2.42, 11.21, 40.44], [0.3, 10.97, 40.32], [6.03, 4.83, 40.32], [1.99, 5.92, 39.93], [4.33, 12.06, 39.93], [4.34, 7.17, 39.86], [1.99, 1.02, 39.85], [6.03, 2.11, 39.45], [0.3, 8.26, 39.45], [2.42, 8.02, 39.34], [3.91, 1.87, 39.34], [0.98, 1.48, 38.67], [5.35, 7.63, 38.67], [4.1, 3.99, 38.59], [2.23, 10.14, 38.59], [0.04, 10.45, 38.11], [6.28, 4.31, 38.12], [1.58, 2.78, 37.93], [4.74, 8.93, 37.93], [0.63, 0.31, 37.64], [5.69, 6.45, 37.64], [2.53, 7.69, 37.16], [3.79, 1.54, 37.16], [1.58, 5.22, 36.87], [4.75, 11.36, 36.87], [3.13, 9.84, 36.68], [3.2, 3.69, 36.69], [5.39, 4.01, 36.21], [0.94, 10.16, 36.21], [2.18, 6.52, 36.13], [4.14, 0.37, 36.13], [0.75, 12.28, 35.47], [5.58, 6.13, 35.47], [3.46, 5.88, 35.35], [2.87, 12.04, 35.35], [5.15, 0.83, 34.95], [1.17, 6.98, 34.95], [1.18, 2.09, 34.88], [5.15, 8.23, 34.88], [2.86, 9.32, 34.48], [3.46, 3.18, 34.47], [5.58, 2.93, 34.36], [0.74, 9.08, 34.36], [4.14, 8.69, 33.69], [2.19, 2.54, 33.69], [0.93, 11.2, 33.61], [5.39, 5.05, 33.61], [3.19, 5.36, 33.14], [3.13, 11.52, 33.14], [4.77, 10.02, 33.01], [1.55, 3.88, 33.01], [3.82, 7.49, 32.7], [2.51, 1.34, 32.7], [5.68, 2.59, 32.15], [0.65, 8.74, 32.15], [4.65, 0.1, 31.75], [1.68, 6.25, 31.75], [6.28, 4.74, 31.67], [0.04, 10.89, 31.67], [2.27, 11.13, 31.22], [4.05, 4.98, 31.21], [5.36, 1.42, 31.1], [0.97, 7.57, 31.1], [3.83, 7.11, 30.48], [2.49, 0.96, 30.48], [0.32, 0.69, 30.43], [6.0, 6.84, 30.43], [1.94, 8.09, 29.89], [4.39, 1.94, 29.89], [4.42, 9.17, 30.03], [1.9, 3.03, 30.03], [5.95, 4.22, 29.48], [0.37, 10.38, 29.48], [2.56, 10.19, 29.34], [3.76, 4.03, 29.33], [0.94, 3.52, 28.82], [5.39, 9.67, 28.83], [4.06, 6.12, 28.6], [2.27, 12.27, 28.6], [0.09, 0.11, 28.15], [6.24, 6.26, 28.15], [1.73, 4.82, 28.24], [4.59, 10.96, 28.25], [0.51, 2.33, 27.83], [5.82, 8.48, 27.83]], "relaxed_positions_A": [[6.29, 0.13, 6.87], [0.04, 6.28, 6.87], [4.5, 9.04, 6.77], [1.83, 2.89, 6.77], [0.22, 8.54, 6.62], [6.11, 2.39, 6.62], [4.56, 11.05, 6.61], [1.76, 4.9, 6.61], [4.18, 7.03, 6.76], [2.15, 0.88, 6.76], [0.98, 11.14, 8.31], [5.35, 4.99, 8.31], [3.15, 11.88, 8.38], [3.17, 5.74, 8.38], [3.19, 9.4, 8.46], [3.13, 3.25, 8.46], [1.13, 9.02, 8.41], [5.19, 2.87, 8.41], [1.17, 6.9, 8.66], [5.15, 0.75, 8.65], [2.02, 0.76, 10.1], [4.3, 6.91, 10.1], [2.09, 2.85, 10.26], [4.24, 9.0, 10.26], [6.32, 5.7, 10.3], [6.32, 11.85, 10.3], [6.3, 3.18, 10.22], [0.02, 9.33, 10.22], [2.18, 4.95, 10.41], [4.14, 11.1, 10.41], [3.16, 0.02, 12.06], [3.16, 6.17, 12.06], [1.05, 8.99, 12.06], [5.27, 2.84, 12.06], [3.16, 8.61, 12.06], [3.16, 2.46, 12.06], [1.23, 11.08, 12.06], [5.09, 4.93, 12.06], [0.87, 6.91, 12.06], [5.45, 0.76, 12.06], [4.13, 11.08, 13.73], [2.2, 4.93, 13.73], [6.32, 11.86, 13.88], [6.32, 5.71, 13.88], [6.32, 9.32, 13.88], [6.32, 3.18, 13.88], [4.22, 8.99, 13.88], [2.11, 2.84, 13.88], [4.31, 6.91, 14.04], [2.02, 0.76, 14.04], [5.18, 0.76, 15.55], [1.15, 6.91, 15.55], [5.27, 2.84, 15.71], [1.05, 8.99, 15.71], [3.16, 5.71, 15.71], [3.16, 11.86, 15.71], [3.16, 3.18, 15.71], [3.16, 9.32, 15.71], [5.36, 4.93, 15.86], [0.97, 11.08, 15.86], [6.32, 0.02, 17.53], [6.32, 6.17, 17.53], [4.21, 8.99, 17.53], [2.11, 2.84, 17.53], [6.32, 8.61, 17.53], [6.32, 2.46, 17.53], [4.39, 11.08, 17.53], [1.93, 4.93, 17.53], [4.03, 6.91, 17.53], [2.29, 0.76, 17.53], [0.97, 11.08, 19.2], [5.36, 4.93, 19.2], [3.16, 11.86, 19.36], [3.16, 5.71, 19.36], [3.16, 9.32, 19.36], [3.16, 3.18, 19.36], [1.05, 8.99, 19.36], [5.27, 2.84, 19.36], [1.15, 6.91, 19.52], [5.18, 0.76, 19.52], [2.02, 0.76, 21.02], [4.31, 6.91, 21.02], [2.11, 2.84, 21.18], [4.22, 8.99, 21.18], [0.0, 5.71, 21.18], [0.0, 11.86, 21.18], [0.0, 3.18, 21.18], [0.0, 9.32, 21.18], [2.2, 4.93, 21.34], [4.13, 11.08, 21.34], [3.15, 0.03, 23.0], [3.17, 6.18, 23.0], [1.07, 8.98, 22.97], [5.25, 2.83, 22.97], [3.18, 8.61, 23.04], [3.14, 2.46, 23.04], [1.24, 11.08, 22.99], [5.09, 4.93, 22.99], [0.89, 6.91, 22.99], [5.43, 0.76, 22.99], [4.12, 11.06, 24.66], [2.21, 4.91, 24.66], [6.29, 11.83, 24.78], [0.03, 5.68, 24.78], [6.27, 9.3, 24.74], [0.05, 3.15, 24.74], [4.16, 8.97, 24.97], [2.16, 2.82, 24.97], [4.3, 6.9, 25.02], [2.02, 0.75, 25.02], [5.16, 0.72, 26.5], [1.16, 6.87, 26.5], [5.29, 2.8, 26.5], [1.03, 8.95, 26.5], [3.17, 5.68, 26.61], [3.16, 11.83, 26.61], [3.29, 3.27, 26.75], [3.03, 9.42, 26.75], [5.47, 4.93, 26.74], [0.85, 11.08, 26.74], [3.2, 5.59, 47.09], [3.16, 11.74, 47.1], [1.93, 3.08, 47.18], [4.43, 9.23, 47.15], [3.25, 7.61, 46.45], [3.1, 1.46, 46.45], [5.11, 2.04, 46.28], [1.23, 8.18, 46.28], [2.29, 4.45, 46.39], [4.05, 10.6, 46.38], [0.94, 10.19, 45.58], [5.38, 4.05, 45.58], [3.23, 3.86, 45.16], [3.09, 10.01, 45.16], [5.36, 11.26, 45.63], [0.97, 5.1, 45.66], [1.33, 0.09, 44.94], [5.01, 6.24, 44.93], [2.79, 7.24, 44.27], [3.54, 1.1, 44.27], [5.67, 0.93, 44.51], [0.67, 7.07, 44.52], [4.13, 6.6, 43.62], [2.2, 0.45, 43.62], [0.84, 9.2, 43.7], [5.48, 3.06, 43.69], [3.21, 3.25, 43.11], [3.11, 9.4, 43.11], [4.77, 7.91, 42.93], [1.55, 1.76, 42.95], [3.89, 5.37, 42.64], [2.43, 11.52, 42.64], [5.67, 0.51, 42.19], [0.66, 6.66, 42.19], [4.72, 10.32, 41.85], [1.6, 4.16, 41.85], [6.29, 2.66, 41.69], [0.04, 8.81, 41.69], [2.23, 9.12, 41.22], [4.1, 2.97, 41.22], [5.34, 11.63, 41.14], [0.98, 5.49, 41.14], [3.91, 5.09, 40.47], [2.41, 11.24, 40.47], [0.29, 11.0, 40.35], [6.03, 4.86, 40.35], [1.99, 5.95, 39.96], [4.33, 12.09, 39.95], [4.34, 7.2, 39.88], [1.99, 1.05, 39.88], [6.02, 2.14, 39.48], [0.3, 8.29, 39.48], [2.42, 8.05, 39.37], [3.91, 1.9, 39.36], [0.98, 1.51, 38.7], [5.35, 7.66, 38.7], [4.1, 4.02, 38.62], [2.23, 10.17, 38.62], [0.04, 10.48, 38.14], [6.28, 4.34, 38.14], [1.58, 2.81, 37.96], [4.74, 8.96, 37.96], [0.63, 0.34, 37.67], [5.69, 6.49, 37.67], [2.53, 7.72, 37.19], [3.79, 1.57, 37.19], [1.58, 5.25, 36.9], [4.75, 11.4, 36.9], [3.13, 9.87, 36.71], [3.2, 3.73, 36.71], [5.39, 4.04, 36.24], [0.94, 10.19, 36.24], [2.18, 6.55, 36.16], [4.14, 0.4, 36.16], [0.75, 12.31, 35.49], [5.58, 6.16, 35.49], [3.46, 5.92, 35.37], [2.87, 12.07, 35.37], [5.15, 0.86, 34.98], [1.17, 7.01, 34.98], [1.18, 2.12, 34.91], [5.15, 8.26, 34.91], [2.86, 9.36, 34.5], [3.46, 3.21, 34.5], [5.58, 2.97, 34.39], [0.74, 9.11, 34.39], [4.14, 8.72, 33.72], [2.18, 2.58, 33.72], [0.93, 11.23, 33.64], [5.39, 5.08, 33.64], [3.2, 5.39, 33.2], [3.13, 11.54, 33.2], [4.76, 10.06, 33.04], [1.56, 3.91, 33.04], [3.81, 7.5, 32.74], [2.51, 1.36, 32.74], [5.68, 2.62, 32.2], [0.65, 8.77, 32.2], [4.65, 0.12, 31.82], [1.68, 6.27, 31.82], [6.28, 4.76, 31.73], [0.04, 10.91, 31.73], [2.26, 11.17, 31.29], [4.06, 5.02, 31.29], [5.35, 1.44, 31.16], [0.97, 7.59, 31.16], [3.84, 7.12, 30.55], [2.48, 0.97, 30.55], [0.31, 0.7, 30.48], [6.01, 6.85, 30.48], [1.96, 8.11, 29.97], [4.36, 1.96, 29.97], [4.42, 9.17, 30.1], [1.91, 3.02, 30.1], [5.94, 4.23, 29.56], [0.38, 10.38, 29.56], [2.57, 10.21, 29.47], [3.75, 4.06, 29.47], [0.93, 3.52, 28.91], [5.39, 9.67, 28.91], [4.07, 6.1, 28.7], [2.25, 12.25, 28.7], [0.09, 0.09, 28.24], [6.23, 6.24, 28.24], [1.72, 4.82, 28.33], [4.61, 10.97, 28.33], [0.5, 2.32, 27.92], [5.82, 8.47, 27.92]], "largest_force_eV_per_A": 0.015}, "run_times": ["structure search with the learned potential PET-MAD and D3 (248 atoms): 913 s on 16 vCPUs (AMD EPYC).", "r²SCAN+rVV10 potentials and edges of a bulk crystal in our DFT code, 2 runs (30 to 32 atoms): 11 to 26 s each on 16 vCPUs (AMD EPYC).", "HSE06 band edges of a bulk crystal in our DFT code, 2 runs (30 to 32 atoms): 59 to 62 s each on 60 vCPUs (AMD EPYC).", "r²SCAN+rVV10 relaxation of a slab in our DFT code, 10 runs (120 to 248 atoms): 523 to 7,436 s each on 16 vCPUs (AMD EPYC, Intel Xeon).", "r²SCAN+rVV10 single point of a slab in our DFT code, 7 runs (120 to 248 atoms): 167 to 3,479 s each on 16 vCPUs (AMD EPYC, Intel Xeon)."]}